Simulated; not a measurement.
{"material": "C2/c YNbO₄(010) on C2/c Ta₂O₅(111)", "family": "junctions of semiconductors and insulators", "design": {"substrate": "Ta2O5", "film": "YNbO4", "fit": 1}, "method": "One abrupt interface between two stoichiometric slabs in vacuum, at 0 K, with the film strained to the substrate. Indices are on the axes of each space group's standard setting. Each crystal was relaxed beforehand in r²SCAN+rVV10 in VASP. The learned potential PET-MAD ranked its faces and endings, and with D3 chose the arrangement, and but for magnetic metals and some other magnets set the film's thinning and inner displacements and each slab's far face, which DFT holds as they are. r²SCAN+rVV10 in our DFT code (PAW, 480 eV, dipole correction) relaxed up to 6 Å on each side of the interface, and the same atoms of each slab alone, for up to three pairs of endings. The values are those of the pair with the highest work of separation less the cost of its two cuts, which is the potential's less what the bare slabs gain in DFT. Band edges are those of the unstrained bulk crystals in HSE06, plus any spin–orbit shift from r²SCAN in VASP, lined up by the atoms' potentials in each slab's middle, and followed to the interface along any field there.", "check_against_measurements": {"summary": "The valence offsets were compared with published measurements on 103 pairs, whatever face was measured, and the conduction offsets on 40, many of them derived from measured gaps. They were 0.91 and 0.93 eV off (root mean square). Half of the valence offsets were within 0.38 eV, but 19 missed by over 1 eV, and the worst by 3.9 eV. Sorted afterwards, those with a face that is said to be made neutral by a partly filled plane, or with a warning of a field, did no better than predicting no change, and those with a gap of over 6 eV were about 1.2 eV off. The work and the dipole are unchecked. About a fifth of the library was added after this comparison: most of its magnets, ordered alloys and semimetals, every crystal of over 24 atoms, and those with Pr, Nd or a noble gas.", "properties": {"valence offset": {"bar": "missed, with a mean error in a change of 0.92 eV, against a bar of 0.35 and 1.76 for predicting no change", "least_change_taken_as_resolved": "0.95 eV"}, "conduction offset": {"bar": "missed, with a mean error in a change of 0.70 eV, against a bar of 0.35 and 1.42 for predicting no change", "least_change_taken_as_resolved": "0.95 eV"}}}, "known_limit": "Our DFT code often warns that a k-mesh, which is shifted off Γ, lacks the crystal's symmetry. For 107 bulk crystals with that warning, the HSE06 gaps were within 0.1 eV of VASP's. Its effect on the slabs is untested.", "warnings": ["This is the B form of Ta₂O₅, which is made under pressure, and not the form of usual films.", "Nothing tests how far the two crystals would react in time, or whether this interface could be grown. Other faces, endings or oxygen contents can give very different values."], "caution": "Some of these results are doubtful; see the notes after them.", "substrate": {"formula": "Ta2O5", "space_group": "C2/c", "lattice_lengths_A": [12.798, 4.838, 5.511], "face": "(111)", "cells_in_the_ending": 1, "outer_planes_before_relaxing": "O₂, Ta₂O₂ at 0.8 Å, O₂ at 1.3 Å, Ta₂O₂ at 1.9 Å", "on_the_relaxed_bare_face": "each element's outermost atom lies at a depth of 0.0 Å for O and 0.8 Å for Ta", "hse06_gap_eV": 4.69, "r2scan_rvv10_gap_without_spin_orbit_coupling_eV": 3.68, "spin_orbit_coupling_included": true, "bare_ionisation_energy_eV": 8.27, "bare_electron_affinity_eV": 3.59}, "film": {"formula": "YNbO4", "space_group": "C2/c", "lattice_lengths_A": [7.042, 10.927, 5.073], "face": "(010)", "cells_in_the_ending": 1, "outer_planes_before_relaxing": "O₂, YNb at 1.0 Å, O₂ at 2.0 Å, O₂ at 2.7 Å", "on_the_relaxed_bare_face": "each element's outermost atom lies at a depth of 0.0 Å for O, 1.0 Å for Y and 1.1 Å for Nb", "note": "The lattice lengths are the unstrained crystal's, and the bare levels the strained film's.", "hse06_gap_eV": 5.18, "r2scan_rvv10_gap_without_spin_orbit_coupling_eV": 4.1, "spin_orbit_coupling_included": true, "bare_ionisation_energy_eV": 8.48, "bare_electron_affinity_eV": 3.29}, "fit": "2 cells of YNbO₄(010) on 1 of Ta₂O₅(111), with [100] along [1-10], in 50.1 Å² and 180 atoms; the film is strained by −2.3% and −4.2% in the plane and +2.9% along its normal", "values": {"valence_offset_eV": -0.19, "conduction_offset_eV": 0.31, "work_of_separation_J_per_m2": 1.17, "shortest_distance_across_A": 2.05, "interface_dipole_eV": 0.01, "alignment": "straddling (type I), with the lower conduction edge in Ta₂O₅ and the higher valence edge in Ta₂O₅"}, "standard_errors": {}, "definitions": {"valence_offset_eV": "The film's valence edge less the substrate's.", "conduction_offset_eV": "The film's conduction edge less the substrate's.", "work_of_separation_J_per_m2": "The energy to part the interface into two relaxed slabs, with the film still strained.", "shortest_distance_across_A": "The shortest distance between an atom of the substrate and one of the film.", "interface_dipole_eV": "How far joining raises the film's levels against the substrate's, from where a common vacuum level puts them."}, "search": ["the learned potential PET-MAD, with D3's dispersion, relaxed 32 placings, and has a work of separation of 1.11 J/m² for this one", "Ta₂O₅ ends, before relaxing and in one cell of its face, in O₂, Ta₂O₂ at 0.8 Å, O₂ at 1.3 Å, Ta₂O₂ at 1.9 Å", "YNbO₄ ends, before relaxing and in one cell of its face, in O₂, YNb at 1.0 Å, O₂ at 2.0 Å, O₂ at 2.7 Å"], "other_endings": [], "bonding": "shortest distance across 2.05 Å (O–Ta, the film's atom first); contacts within 1.17 times their covalent radii and 0.7 Å of both atoms' shortest: O–Ta 6.0 per nm² at 2.05–2.15 Å, Y–O 10.0 per nm² at 2.30–2.59 Å", "structure": {"cell_A": [[6.841, 0.0, 0.0], [-0.434, 7.32, 0.0], [0.0, 0.0, 56.0]], "symbols": "O O O Ta O Ta O O Ta O Ta O O O O O O Ta O Ta O O Ta O Ta O O O O O O Ta O Ta O O Ta O Ta O O O O O O Ta O Ta O O Ta O Ta O O O O O O Ta O Ta O O Ta O Ta O O O O O O Ta O Ta O O Ta O Ta O O O O O Y Nb O O O O Nb Y O O O O Y Nb O O O O Nb Y O O O O Y Nb O O O O Nb Y O O O O Y Nb O O O O Nb Y O O O O Y Nb O O O O Nb Y O O O O Y Nb O O O O Nb Y O O O O Y Nb O O O O Nb Y O O O O Y Nb O O O O Nb Y O O", "substrate_atoms": 84, "positions_from_the_learned_potential_A": [[-0.03, 6.26, 7.09], [2.84, 6.93, 7.23], [1.91, 4.12, 7.7], [0.03, 4.46, 7.89], [4.9, 4.38, 7.86], [0.15, 0.58, 8.04], [-0.09, 2.36, 7.52], [3.64, 2.03, 8.53], [3.43, 3.82, 8.88], [5.51, 0.1, 8.98], [3.55, 0.09, 8.87], [1.54, 0.64, 9.26], [0.15, 4.94, 9.61], [2.74, 5.66, 9.79], [1.96, 3.2, 10.43], [4.52, 3.85, 10.57], [3.56, 0.96, 11.05], [1.61, 1.49, 11.31], [6.51, 1.55, 11.27], [1.42, 5.09, 11.28], [1.0, 6.84, 11.63], [4.97, 6.3, 11.86], [5.09, 0.75, 12.27], [-0.04, 4.29, 12.25], [4.9, 4.38, 12.29], [2.85, 4.94, 12.59], [1.89, 2.04, 13.01], [4.46, 2.63, 13.14], [3.68, 0.18, 13.77], [6.25, 0.76, 13.9], [4.85, 5.19, 14.31], [2.82, 5.73, 14.58], [0.91, 5.82, 14.59], [3.06, 2.04, 14.61], [2.72, 3.8, 15.03], [-0.15, 3.23, 15.17], [6.36, 4.99, 15.6], [1.66, 1.21, 15.61], [6.59, 1.3, 15.63], [4.56, 1.84, 15.89], [3.17, 6.27, 16.31], [5.74, 6.85, 16.44], [4.96, 4.4, 17.07], [0.68, 4.99, 17.2], [6.56, 2.09, 17.61], [4.53, 2.63, 17.88], [2.62, 2.73, 17.89], [4.33, 6.26, 17.91], [4.43, 0.71, 18.33], [1.56, 0.13, 18.48], [1.23, 1.89, 18.9], [2.94, 5.43, 18.92], [1.03, 5.53, 18.93], [5.84, 6.07, 19.19], [4.88, 3.17, 19.61], [0.61, 3.76, 19.74], [6.67, 1.3, 20.37], [2.4, 1.89, 20.5], [1.0, 6.32, 20.92], [5.85, 6.88, 21.22], [3.93, 6.95, 21.16], [6.04, 3.18, 21.22], [5.74, 4.94, 21.66], [2.81, 4.34, 21.72], [2.54, 6.11, 22.15], [4.63, 2.37, 22.21], [2.72, 2.45, 22.21], [0.69, 2.94, 22.54], [6.68, 0.15, 22.91], [2.37, 0.65, 23.04], [1.15, 5.51, 23.65], [3.8, 6.06, 23.63], [2.68, 3.18, 24.23], [0.7, 3.85, 24.53], [5.63, 3.76, 24.59], [1.04, 0.16, 24.55], [0.63, 1.87, 25.2], [4.57, 1.27, 25.16], [4.13, 3.1, 25.55], [6.05, 6.48, 25.33], [4.14, 6.68, 25.34], [2.13, 7.0, 25.63], [0.95, 4.34, 26.29], [3.66, 4.91, 26.16], [-0.05, 4.68, 48.91], [6.5, 1.08, 48.91], [1.62, 1.05, 47.91], [1.41, 4.71, 47.81], [1.27, 6.41, 46.95], [4.76, 6.67, 46.95], [0.03, 1.16, 46.16], [3.23, 0.93, 46.16], [6.65, 2.88, 45.36], [6.44, 6.54, 45.07], [1.2, 3.21, 44.2], [1.63, 6.21, 44.19], [0.25, 0.71, 43.28], [3.01, 1.38, 43.27], [1.42, 4.71, 42.37], [1.63, 1.05, 42.1], [1.41, 2.73, 41.25], [1.43, 6.68, 41.26], [-0.18, 4.85, 40.56], [6.64, 0.9, 40.56], [6.44, 6.54, 39.72], [6.66, 2.88, 39.45], [0.98, 6.87, 38.54], [5.06, 6.2, 38.54], [0.03, 4.37, 37.65], [6.43, 1.38, 37.65], [1.63, 1.05, 36.75], [1.41, 4.71, 36.48], [1.19, 6.39, 35.63], [4.85, 6.68, 35.64], [0.04, 1.19, 34.94], [3.22, 0.9, 34.94], [6.65, 2.88, 34.09], [6.44, 6.54, 33.83], [1.2, 3.21, 32.92], [1.64, 6.2, 32.92], [0.32, 0.72, 32.02], [2.99, 1.43, 32.0], [1.41, 4.67, 31.04], [1.66, 1.02, 30.76], [1.6, 2.73, 29.74], [1.49, 6.65, 30.03], [-0.03, 5.07, 28.7], [6.58, 1.06, 29.44], [5.9, 6.71, 28.47], [0.48, 2.49, 27.7], [0.88, 0.19, 27.48], [4.33, 6.91, 27.44], [3.59, 1.02, 48.91], [2.87, 4.74, 48.91], [4.83, 4.71, 47.91], [5.04, 1.05, 47.81], [4.91, 2.75, 46.95], [1.55, 3.01, 46.95], [3.23, 4.82, 46.16], [6.43, 4.59, 46.16], [3.01, 6.54, 45.36], [3.23, 2.88, 45.07], [4.4, 6.87, 44.2], [5.27, 2.55, 44.19], [3.45, 4.37, 43.28], [6.22, 5.04, 43.27], [5.05, 1.05, 42.37], [4.83, 4.71, 42.1], [4.61, 6.39, 41.25], [5.06, 3.02, 41.26], [3.46, 1.19, 40.56], [3.01, 4.56, 40.56], [3.23, 2.88, 39.72], [3.02, 6.54, 39.45], [4.62, 3.21, 38.54], [1.85, 2.54, 38.54], [3.67, 0.71, 37.65], [2.8, 5.04, 37.65], [4.84, 4.71, 36.75], [5.05, 1.05, 36.48], [4.83, 2.73, 35.63], [1.64, 3.02, 35.64], [3.24, 4.85, 34.94], [6.43, 4.56, 34.94], [3.02, 6.54, 34.09], [3.23, 2.88, 33.83], [4.4, 6.87, 32.92], [5.27, 2.54, 32.92], [3.37, 4.39, 32.06], [6.27, 5.02, 32.01], [5.09, 1.09, 31.19], [4.79, 4.74, 30.97], [4.79, 6.42, 30.16], [5.2, 3.15, 30.1], [3.58, 1.17, 29.44], [3.2, 4.59, 29.24], [3.7, 2.81, 28.65], [2.08, 5.96, 27.7], [5.16, 2.87, 27.33], [2.7, 2.55, 27.07]], "relaxed_positions_A": [[-0.03, 6.26, 7.09], [2.84, 6.93, 7.23], [1.91, 4.12, 7.7], [0.03, 4.46, 7.89], [4.9, 4.38, 7.86], [0.15, 0.58, 8.04], [-0.09, 2.36, 7.52], [3.64, 2.03, 8.53], [3.43, 3.82, 8.88], [5.51, 0.1, 8.98], [3.55, 0.09, 8.87], [1.54, 0.64, 9.26], [0.15, 4.94, 9.61], [2.74, 5.66, 9.79], [1.96, 3.2, 10.43], [4.52, 3.85, 10.57], [3.56, 0.96, 11.05], [1.61, 1.49, 11.31], [6.51, 1.55, 11.27], [1.42, 5.09, 11.28], [1.0, 6.84, 11.63], [4.97, 6.3, 11.86], [5.09, 0.75, 12.27], [-0.04, 4.29, 12.25], [4.9, 4.38, 12.29], [2.85, 4.94, 12.59], [1.89, 2.04, 13.01], [4.46, 2.63, 13.14], [3.68, 0.18, 13.77], [6.25, 0.76, 13.9], [4.85, 5.19, 14.31], [2.82, 5.73, 14.58], [0.91, 5.82, 14.59], [3.06, 2.04, 14.61], [2.72, 3.8, 15.03], [-0.15, 3.23, 15.17], [6.36, 4.99, 15.6], [1.66, 1.21, 15.61], [6.59, 1.3, 15.63], [4.56, 1.84, 15.89], [3.17, 6.27, 16.31], [5.74, 6.85, 16.44], [4.96, 4.4, 17.07], [0.68, 4.99, 17.2], [6.56, 2.09, 17.61], [4.53, 2.63, 17.88], [2.62, 2.73, 17.89], [4.33, 6.26, 17.91], [4.43, 0.71, 18.33], [1.56, 0.13, 18.48], [1.23, 1.89, 18.9], [2.94, 5.43, 18.92], [1.03, 5.53, 18.93], [5.84, 6.07, 19.19], [4.88, 3.17, 19.61], [0.61, 3.76, 19.74], [6.67, 1.3, 20.37], [2.4, 1.89, 20.5], [1.0, 6.32, 20.92], [5.84, 6.87, 21.21], [3.92, 6.96, 21.15], [6.04, 3.17, 21.22], [5.73, 4.93, 21.66], [2.82, 4.34, 21.72], [2.54, 6.11, 22.15], [4.63, 2.36, 22.22], [2.72, 2.45, 22.21], [0.69, 2.94, 22.54], [6.67, 0.14, 22.91], [2.36, 0.66, 23.04], [1.15, 5.5, 23.64], [3.8, 6.07, 23.64], [2.68, 3.19, 24.23], [0.71, 3.84, 24.53], [5.63, 3.75, 24.59], [1.04, 0.14, 24.54], [0.63, 1.86, 25.2], [4.55, 1.27, 25.17], [4.13, 3.1, 25.56], [6.05, 6.47, 25.34], [4.14, 6.68, 25.34], [2.12, 6.99, 25.64], [0.95, 4.34, 26.29], [3.66, 4.92, 26.16], [-0.05, 4.68, 48.91], [6.5, 1.09, 48.91], [1.62, 1.05, 47.9], [1.41, 4.71, 47.81], [1.27, 6.42, 46.94], [4.76, 6.67, 46.95], [0.03, 1.17, 46.15], [3.23, 0.94, 46.16], [6.65, 2.88, 45.36], [6.44, 6.54, 45.06], [1.2, 3.21, 44.19], [1.63, 6.21, 44.19], [0.25, 0.72, 43.27], [3.01, 1.39, 43.27], [1.42, 4.71, 42.37], [1.63, 1.05, 42.1], [1.41, 2.73, 41.25], [1.43, 6.69, 41.25], [-0.18, 4.86, 40.56], [6.65, 0.9, 40.56], [6.44, 6.54, 39.71], [6.66, 2.88, 39.44], [0.98, 6.88, 38.54], [5.06, 6.21, 38.54], [0.03, 4.38, 37.65], [6.43, 1.39, 37.65], [1.63, 1.05, 36.74], [1.41, 4.71, 36.48], [1.19, 6.39, 35.63], [4.85, 6.69, 35.63], [0.04, 1.2, 34.93], [3.22, 0.9, 34.94], [6.66, 2.88, 34.09], [6.44, 6.54, 33.82], [1.2, 3.22, 32.92], [1.64, 6.21, 32.92], [0.31, 0.73, 32.02], [2.98, 1.44, 32.0], [1.42, 4.67, 31.03], [1.66, 1.02, 30.76], [1.62, 2.73, 29.73], [1.49, 6.64, 30.04], [-0.04, 5.06, 28.72], [6.59, 1.05, 29.45], [5.9, 6.71, 28.46], [0.47, 2.49, 27.7], [0.88, 0.2, 27.49], [4.33, 6.93, 27.44], [3.59, 1.02, 48.91], [2.87, 4.75, 48.91], [4.83, 4.71, 47.9], [5.04, 1.05, 47.81], [4.91, 2.76, 46.94], [1.55, 3.01, 46.95], [3.23, 4.83, 46.15], [6.43, 4.6, 46.16], [3.02, 6.54, 45.36], [3.23, 2.88, 45.06], [4.4, 6.88, 44.19], [5.27, 2.55, 44.19], [3.45, 4.38, 43.27], [6.22, 5.05, 43.27], [5.05, 1.05, 42.37], [4.83, 4.71, 42.1], [4.61, 6.39, 41.25], [5.06, 3.03, 41.25], [3.46, 1.2, 40.56], [3.01, 4.56, 40.56], [3.23, 2.88, 39.71], [3.02, 6.54, 39.44], [4.62, 3.22, 38.54], [1.85, 2.55, 38.54], [3.67, 0.72, 37.65], [2.8, 5.05, 37.65], [4.84, 4.71, 36.74], [5.05, 1.05, 36.48], [4.83, 2.73, 35.63], [1.64, 3.03, 35.63], [3.24, 4.86, 34.93], [6.43, 4.56, 34.94], [3.02, 6.54, 34.09], [3.24, 2.88, 33.82], [4.4, 6.88, 32.92], [5.27, 2.55, 32.92], [3.38, 4.4, 32.06], [6.28, 5.02, 32.0], [5.09, 1.08, 31.19], [4.8, 4.74, 30.95], [4.79, 6.42, 30.15], [5.2, 3.13, 30.08], [3.57, 1.16, 29.44], [3.21, 4.59, 29.24], [3.68, 2.8, 28.65], [2.08, 5.95, 27.69], [5.15, 2.88, 27.33], [2.69, 2.55, 27.06]], "largest_force_eV_per_A": 0.021}, "notes_on_the_results": {"warnings": ["In the slab of YNbO₄, the elements' potentials have shifted from the bulk's by amounts that differ by 0.35 eV, and their mean places its edges.", "The joined cell has rearranged, moving an atom of Y in YNbO₄ by 1.2 Å, and another search could end elsewhere."]}, "run_times": ["structure search with the learned potential PET-MAD and D3 (180 atoms): 580 s on 16 vCPUs (AMD EPYC).", "r²SCAN+rVV10 potentials and edges of a bulk crystal in our DFT code, 2 runs (12 to 14 atoms): 5 to 9 s each on 16 vCPUs (AMD EPYC, Intel Xeon).", "HSE06 band edges of a bulk crystal in our DFT code, 2 runs (12 to 14 atoms): 10 to 24 s each on 16 vCPUs (AMD EPYC, Intel Xeon).", "r²SCAN+rVV10 relaxation of a slab in our DFT code, 3 runs (84 to 180 atoms): 87 to 284 s each on 16 vCPUs (AMD EPYC, Intel Xeon).", "r²SCAN+rVV10 single point of a slab in our DFT code, 3 runs (84 to 180 atoms): 90 to 246 s each on 16 vCPUs (AMD EPYC, Intel Xeon)."]}